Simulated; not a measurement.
{"material": "Pnma YF₃(010) on I4/mmm Ba₂ZnN₂(001)", "family": "junctions of semiconductors and insulators", "design": {"substrate": "Ba2ZnN2", "film": "YF3", "fit": 1}, "method": "One abrupt interface between two stoichiometric slabs in vacuum, at 0 K, with the film strained to the substrate. Indices are on the axes of each space group's standard setting. Each crystal was relaxed beforehand in r²SCAN+rVV10 in VASP. The learned potential PET-MAD ranked its faces and endings, and with D3 chose the arrangement, and but for magnetic metals and some other magnets set the film's thinning and inner displacements and each slab's far face, which DFT holds as they are. r²SCAN+rVV10 in our DFT code (PAW, 480 eV, dipole correction) relaxed up to 6 Å on each side of the interface, and the same atoms of each slab alone, for up to three pairs of endings. The values are those of the pair with the highest work of separation less the cost of its two cuts, which is the potential's less what the bare slabs gain in DFT. Band edges are those of the unstrained bulk crystals in HSE06, plus any spin–orbit shift from r²SCAN in VASP, lined up by the atoms' potentials in each slab's middle, and followed to the interface along any field there.", "check_against_measurements": {"summary": "The valence offsets were compared with published measurements on 103 pairs, whatever face was measured, and the conduction offsets on 40, many of them derived from measured gaps. They were 0.91 and 0.93 eV off (root mean square). Half of the valence offsets were within 0.38 eV, but 19 missed by over 1 eV, and the worst by 3.9 eV. Sorted afterwards, those with a face that is said to be made neutral by a partly filled plane, or with a warning of a field, did no better than predicting no change, and those with a gap of over 6 eV were about 1.2 eV off. The work and the dipole are unchecked. About a fifth of the library was added after this comparison: most of its magnets, ordered alloys and semimetals, every crystal of over 24 atoms, and those with Pr, Nd or a noble gas.", "properties": {"valence offset": {"bar": "missed, with a mean error in a change of 0.92 eV, against a bar of 0.35 and 1.76 for predicting no change", "least_change_taken_as_resolved": "0.95 eV"}, "conduction offset": {"bar": "missed, with a mean error in a change of 0.70 eV, against a bar of 0.35 and 1.42 for predicting no change", "least_change_taken_as_resolved": "0.95 eV"}}}, "known_limit": "Our DFT code often warns that a k-mesh, which is shifted off Γ, lacks the crystal's symmetry. For 107 bulk crystals with that warning, the HSE06 gaps were within 0.1 eV of VASP's. Its effect on the slabs is untested.", "warnings": ["Nothing tests how far the two crystals would react in time, or whether this interface could be grown. Other faces, endings or oxygen contents can give very different values."], "caution": "Some of these results are doubtful; see the notes after them.", "substrate": {"formula": "Ba2ZnN2", "space_group": "I4/mmm", "lattice_lengths_A": [4.146, 4.146, 12.914], "face": "(001)", "cells_in_the_ending": 1, "outer_planes_before_relaxing": "BaN, Zn at 2.0 Å", "on_the_relaxed_bare_face": "each element's outermost atom lies at a depth of 0.0 Å for Ba, 0.5 Å for N and 2.2 Å for Zn", "hse06_gap_eV": 1.18, "r2scan_rvv10_gap_without_spin_orbit_coupling_eV": 0.67, "spin_orbit_coupling_included": true, "bare_ionisation_energy_eV": 2.13, "bare_electron_affinity_eV": 0.94}, "film": {"formula": "YF3", "space_group": "Pnma", "lattice_lengths_A": [6.37, 6.835, 4.34], "face": "(010)", "cells_in_the_ending": 1, "outer_planes_before_relaxing": "F₂, Y₂F₂ at 1.3 Å, F₂ at 2.6 Å", "on_the_relaxed_bare_face": "each element's outermost atom lies at a depth of 0.0 Å for F and 1.3 Å for Y", "note": "The lattice lengths are the unstrained crystal's, and the bare levels the strained film's.", "hse06_gap_eV": 10.31, "r2scan_rvv10_gap_without_spin_orbit_coupling_eV": 8.72, "spin_orbit_coupling_included": true, "bare_ionisation_energy_eV": 10.94, "bare_electron_affinity_eV": 0.62}, "fit": "2 cells of YF₃(010) on 3 of Ba₂ZnN₂(001), with [001] along [010], in 51.6 Å² and 156 atoms; the film is strained by −2.4% and −4.5% in the plane and +2.5% along its normal", "values": {"valence_offset_eV": -8.74, "conduction_offset_eV": 0.39, "work_of_separation_J_per_m2": 0.37, "shortest_distance_across_A": 2.81, "interface_dipole_eV": 0.07, "alignment": "straddling (type I), with the lower conduction edge in Ba₂ZnN₂ and the higher valence edge in Ba₂ZnN₂"}, "standard_errors": {}, "definitions": {"valence_offset_eV": "The film's valence edge less the substrate's.", "conduction_offset_eV": "The film's conduction edge less the substrate's.", "work_of_separation_J_per_m2": "The energy to part the interface into two relaxed slabs, with the film still strained.", "shortest_distance_across_A": "The shortest distance between an atom of the substrate and one of the film.", "interface_dipole_eV": "How far joining raises the film's levels against the substrate's, from where a common vacuum level puts them."}, "search": ["the learned potential PET-MAD, with D3's dispersion, relaxed 32 placings, and has a work of separation of 0.76 J/m² for this one", "Ba₂ZnN₂ ends, before relaxing and in one cell of its face, in BaN, Zn at 2.0 Å", "YF₃ ends, before relaxing and in one cell of its face, in F₂, Y₂F₂ at 1.3 Å, F₂ at 2.6 Å"], "other_endings": [], "bonding": "shortest distance across 2.81 Å (F–Ba, the film's atom first); contacts within 1.17 times their covalent radii and 0.7 Å of both atoms' shortest: F–Ba 5.8 per nm² at 2.81–3.03 Å", "structure": {"cell_A": [[4.146, 0.0, 0.0], [0.0, 12.437, 0.0], [0.0, 0.0, 60.48]], "symbols": "Ba N Zn N Ba Ba N Zn N Ba Ba N Zn N Ba Ba N Zn N Ba Ba N Zn N Ba Ba N Zn N Ba Ba N Zn N Ba Ba N Zn N Ba Ba N Zn N Ba Ba N Zn N Ba Ba N Zn N Ba Ba N Zn N Ba F F Y Y F F F F F F Y Y F F F F F F Y Y F F F F F F Y Y F F F F F F Y Y F F F F F F Y Y F F F F F F Y Y F F F F F F Y Y F F F F F F Y Y F F F F F F Y Y F F F F F F Y Y F F F F F F Y Y F F F F", "substrate_atoms": 60, "positions_from_the_learned_potential_A": [[0.01, 12.44, 7.0], [2.08, 2.07, 7.39], [2.08, 2.07, 9.19], [2.07, 2.08, 11.01], [4.14, 4.14, 11.15], [2.07, 2.07, 13.58], [4.15, 4.15, 13.77], [0.0, 0.0, 15.59], [0.0, 0.0, 17.41], [2.07, 2.07, 17.6], [0.0, 0.0, 20.04], [2.07, 2.07, 20.22], [2.07, 2.07, 22.05], [2.07, 2.07, 23.87], [4.15, 4.15, 24.05], [2.04, 2.1, 26.54], [4.08, 4.05, 26.6], [3.91, 0.16, 28.38], [0.4, 4.66, 30.11], [1.36, 2.01, 30.78], [0.01, 4.14, 7.0], [2.08, 6.22, 7.39], [2.08, 6.22, 9.19], [2.07, 6.22, 11.01], [4.14, 8.29, 11.15], [2.07, 6.22, 13.58], [4.15, 8.29, 13.77], [0.0, 4.15, 15.59], [0.0, 4.15, 17.41], [2.07, 6.22, 17.6], [0.0, 4.15, 20.04], [2.07, 6.22, 20.22], [2.07, 6.22, 22.05], [2.07, 6.22, 23.87], [4.15, 8.29, 24.05], [2.11, 6.23, 26.51], [4.09, 8.19, 26.6], [0.09, 4.27, 28.4], [0.79, 8.77, 30.05], [2.3, 6.26, 30.6], [0.01, 8.29, 7.0], [2.08, 10.36, 7.39], [2.08, 10.36, 9.19], [2.07, 10.37, 11.01], [4.14, 12.44, 11.15], [2.07, 10.36, 13.58], [4.15, 12.44, 13.77], [0.0, 8.29, 15.59], [0.0, 8.29, 17.41], [2.07, 10.36, 17.6], [0.0, 8.29, 20.04], [2.07, 10.36, 20.22], [2.07, 10.36, 22.05], [2.07, 10.36, 23.87], [4.15, 12.44, 24.05], [2.08, 10.39, 26.54], [0.03, 12.35, 26.6], [0.28, 8.38, 28.38], [3.43, 0.55, 30.06], [2.85, 10.3, 30.7], [3.67, 7.46, 53.48], [0.62, 10.57, 53.48], [0.78, 6.15, 52.18], [3.49, 9.26, 52.18], [1.48, 8.34, 52.2], [2.8, 11.45, 52.2], [0.63, 10.53, 50.85], [3.65, 7.42, 50.85], [1.56, 6.39, 49.97], [2.72, 9.5, 49.96], [1.36, 10.75, 48.66], [2.92, 7.64, 48.67], [0.78, 8.57, 48.66], [3.5, 5.46, 48.66], [2.72, 9.5, 47.36], [1.56, 6.39, 47.36], [3.63, 7.43, 46.45], [0.65, 10.53, 46.45], [0.85, 6.18, 45.15], [3.43, 9.29, 45.15], [1.43, 8.35, 45.15], [2.85, 11.46, 45.15], [0.65, 10.54, 43.86], [3.63, 7.43, 43.86], [1.56, 6.39, 42.95], [2.72, 9.5, 42.95], [1.36, 10.75, 41.65], [2.92, 7.64, 41.65], [0.78, 8.57, 41.65], [3.51, 5.46, 41.65], [2.72, 9.5, 40.36], [1.56, 6.39, 40.35], [3.63, 7.43, 39.45], [0.65, 10.53, 39.45], [0.86, 6.18, 38.2], [3.42, 9.29, 38.2], [1.42, 8.36, 38.11], [2.86, 11.48, 38.12], [0.66, 10.54, 36.84], [3.62, 7.43, 36.83], [1.55, 6.4, 35.9], [2.74, 9.52, 35.93], [1.39, 10.77, 34.7], [2.89, 7.66, 34.7], [0.75, 8.58, 34.57], [3.55, 5.46, 34.52], [2.68, 9.48, 33.32], [1.63, 6.37, 33.28], [3.67, 1.24, 53.48], [0.62, 4.35, 53.48], [0.78, 12.37, 52.18], [3.49, 3.04, 52.18], [1.48, 2.13, 52.2], [2.8, 5.24, 52.2], [0.63, 4.31, 50.85], [3.65, 1.2, 50.85], [1.56, 0.17, 49.97], [2.72, 3.28, 49.96], [1.36, 4.53, 48.66], [2.92, 1.42, 48.67], [0.78, 2.35, 48.66], [3.5, 11.68, 48.66], [2.72, 3.28, 47.36], [1.56, 0.17, 47.36], [3.63, 1.21, 46.45], [0.65, 4.32, 46.45], [0.85, 12.4, 45.15], [3.43, 3.07, 45.15], [1.43, 2.13, 45.15], [2.85, 5.24, 45.15], [0.65, 4.32, 43.86], [3.63, 1.21, 43.86], [1.56, 0.17, 42.95], [2.72, 3.28, 42.95], [1.36, 4.53, 41.65], [2.92, 1.42, 41.65], [0.78, 2.35, 41.65], [3.51, 11.68, 41.65], [2.72, 3.28, 40.36], [1.56, 0.17, 40.35], [3.63, 1.21, 39.45], [0.65, 4.32, 39.45], [0.85, 12.41, 38.2], [3.42, 3.08, 38.19], [1.42, 2.15, 38.11], [2.86, 5.26, 38.11], [0.66, 4.32, 36.82], [3.61, 1.22, 36.83], [1.53, 0.19, 35.92], [2.73, 3.3, 35.9], [1.41, 4.54, 34.65], [2.87, 1.43, 34.68], [0.72, 2.36, 34.56], [3.53, 11.69, 34.57], [2.63, 3.19, 33.25], [1.61, 0.12, 33.28]], "relaxed_positions_A": [[0.01, 12.44, 7.0], [2.08, 2.07, 7.39], [2.08, 2.07, 9.19], [2.07, 2.08, 11.01], [4.14, 4.14, 11.15], [2.07, 2.07, 13.58], [4.15, 4.15, 13.77], [0.0, 0.0, 15.59], [0.0, 0.0, 17.41], [2.07, 2.07, 17.6], [0.0, 0.0, 20.04], [2.07, 2.07, 20.22], [2.07, 2.07, 22.05], [2.07, 2.07, 23.87], [4.15, 4.15, 24.05], [2.06, 2.1, 26.52], [4.1, 4.07, 26.65], [4.0, 0.13, 28.44], [0.32, 4.61, 30.21], [1.51, 2.05, 30.71], [0.01, 4.14, 7.0], [2.08, 6.22, 7.39], [2.08, 6.22, 9.19], [2.07, 6.22, 11.01], [4.14, 8.29, 11.15], [2.07, 6.22, 13.58], [4.15, 8.29, 13.77], [0.0, 4.15, 15.59], [0.0, 4.15, 17.41], [2.07, 6.22, 17.6], [0.0, 4.15, 20.04], [2.07, 6.22, 20.22], [2.07, 6.22, 22.05], [2.07, 6.22, 23.87], [4.15, 8.29, 24.05], [2.1, 6.22, 26.5], [4.12, 8.21, 26.65], [0.05, 4.24, 28.46], [0.66, 8.74, 30.16], [2.21, 6.27, 30.56], [0.01, 8.29, 7.0], [2.08, 10.36, 7.39], [2.08, 10.36, 9.19], [2.07, 10.37, 11.01], [4.14, 12.44, 11.15], [2.07, 10.36, 13.58], [4.15, 12.44, 13.77], [0.0, 8.29, 15.59], [0.0, 8.29, 17.41], [2.07, 10.36, 17.6], [0.0, 8.29, 20.04], [2.07, 10.36, 20.22], [2.07, 10.36, 22.05], [2.07, 10.36, 23.87], [4.15, 12.44, 24.05], [2.08, 10.39, 26.53], [0.03, 12.36, 26.65], [0.22, 8.37, 28.44], [3.58, 0.5, 30.17], [2.74, 10.33, 30.67], [3.66, 7.46, 53.46], [0.62, 10.57, 53.46], [0.78, 6.15, 52.16], [3.49, 9.26, 52.16], [1.48, 8.34, 52.18], [2.8, 11.45, 52.18], [0.63, 10.53, 50.84], [3.65, 7.42, 50.84], [1.56, 6.39, 49.95], [2.72, 9.5, 49.95], [1.36, 10.75, 48.65], [2.92, 7.64, 48.65], [0.78, 8.57, 48.64], [3.5, 5.46, 48.64], [2.72, 9.5, 47.34], [1.56, 6.39, 47.34], [3.63, 7.42, 46.43], [0.65, 10.53, 46.43], [0.84, 6.18, 45.14], [3.43, 9.28, 45.14], [1.43, 8.35, 45.14], [2.85, 11.46, 45.14], [0.64, 10.54, 43.84], [3.63, 7.42, 43.84], [1.56, 6.39, 42.93], [2.72, 9.5, 42.93], [1.36, 10.75, 41.63], [2.92, 7.64, 41.63], [0.77, 8.57, 41.63], [3.5, 5.46, 41.63], [2.72, 9.5, 40.34], [1.56, 6.39, 40.34], [3.63, 7.42, 39.43], [0.65, 10.53, 39.43], [0.84, 6.17, 38.12], [3.44, 9.28, 38.14], [1.43, 8.34, 38.13], [2.85, 11.46, 38.14], [0.65, 10.53, 36.84], [3.63, 7.42, 36.83], [1.58, 6.38, 35.91], [2.71, 9.5, 35.95], [1.4, 10.78, 34.66], [2.88, 7.67, 34.63], [0.75, 8.58, 34.62], [3.56, 5.46, 34.57], [2.71, 9.51, 33.35], [1.63, 6.38, 33.3], [3.66, 1.24, 53.46], [0.62, 4.35, 53.46], [0.78, 12.37, 52.16], [3.49, 3.04, 52.16], [1.48, 2.12, 52.18], [2.8, 5.23, 52.18], [0.63, 4.31, 50.84], [3.65, 1.2, 50.84], [1.56, 0.17, 49.95], [2.72, 3.28, 49.95], [1.36, 4.53, 48.65], [2.92, 1.42, 48.65], [0.78, 2.35, 48.64], [3.5, 11.68, 48.64], [2.72, 3.28, 47.34], [1.56, 0.17, 47.34], [3.63, 1.21, 46.43], [0.65, 4.31, 46.43], [0.84, 12.39, 45.14], [3.43, 3.07, 45.14], [1.43, 2.13, 45.14], [2.85, 5.24, 45.14], [0.64, 4.32, 43.84], [3.63, 1.21, 43.84], [1.56, 0.17, 42.93], [2.72, 3.28, 42.93], [1.36, 4.53, 41.63], [2.92, 1.42, 41.63], [0.77, 2.35, 41.63], [3.5, 11.68, 41.63], [2.72, 3.28, 40.34], [1.56, 0.17, 40.34], [3.63, 1.21, 39.43], [0.65, 4.31, 39.43], [0.84, 12.39, 38.14], [3.44, 3.07, 38.13], [1.43, 2.14, 38.13], [2.85, 5.24, 38.13], [0.64, 4.32, 36.82], [3.62, 1.21, 36.84], [1.56, 0.19, 35.95], [2.7, 3.29, 35.92], [1.42, 4.54, 34.58], [2.86, 1.43, 34.64], [0.71, 2.36, 34.6], [3.53, 11.69, 34.65], [2.64, 3.19, 33.28], [1.59, 0.14, 33.33]], "largest_force_eV_per_A": 0.067}, "notes_on_the_results": {"warnings": ["Alone, the slab of Ba₂ZnN₂ has states deep in its gap, as a face that isn't fully reconstructed does. Its bare levels, the dipole and the work may therefore be far from a real surface's, and so may the line-up where the crystals hardly bond.", "In the slab of YF₃, the elements' potentials have shifted from the bulk's by amounts that differ by 0.37 eV, and their mean places its edges.", "The joined cell has next to no gap in r²SCAN, so the offsets depend on how the states there are filled."]}, "run_times": ["structure search with the learned potential PET-MAD and D3 (156 atoms): 388 s on 16 vCPUs (AMD EPYC).", "r²SCAN+rVV10 potentials and edges of a bulk crystal in our DFT code, 2 runs (5 to 16 atoms): 5 s each on 16 vCPUs (AMD EPYC).", "HSE06 band edges of a bulk crystal in our DFT code, 2 runs (5 to 16 atoms): 9 s each on 16 vCPUs (Intel Xeon).", "r²SCAN+rVV10 relaxation of a slab in our DFT code, 2 runs (60 to 156 atoms): 489 to 5,401 s each on 16 vCPUs (Intel Xeon).", "r²SCAN+rVV10 single point of a slab in our DFT code, 2 runs (60 to 156 atoms): 124 to 2,306 s each on 16 vCPUs (AMD EPYC, Intel Xeon).", "r²SCAN+rVV10 relaxation of a slab in our DFT code (96 atoms): 64 s on 16 vCPUs (AMD EPYC).", "r²SCAN+rVV10 single point of a slab in our DFT code (96 atoms): 74 s on 16 vCPUs (AMD EPYC)."]}